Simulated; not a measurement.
{"formula": "La3CF5", "space_group": "C2/c", "property": "orbital make-up of the electronic states", "method": {"name": "r²SCAN, with Löwdin's projections of the states", "program": "our DFT code", "known_error": "In our tests on 61 crystals, our DFT code and VASP agreed within 0.05 eV on a centre and 1 point on a share nine times in ten, but another choice of orbitals often changes a share by 10 to 60% of itself, and typically moves a centre by 0.1 eV, or by 0.3 for an early metal's d and 0.7 for a metal's p."}, "notes": ["Our DFT code projects the states on free atoms' orbitals, made orthogonal by Löwdin's method, and our own script averages over energy, so counts and shares are approximate.", "A shell's centre is the mean energy of the middle 80% of its filled states, over all its element's atoms, and its marks are the means around their 10% and 90% points. Its count includes its share of the bonds, so a formally empty shell has one too.", "What a shell has below the lowest energy that is counted, as in the 2s bands of N, O and F, is left out, so its count can be short.", "Energies are from the valence-band top, and states are counted down to −12 eV. A shell may have gaps between its marks, so its centre is a mean and needn't be a level. Weight in a distant band can pull a mark far out, and the centre too.", "The shares of the highest filled and the lowest empty state are means over any states that are degenerate with them. Those within 0.3 eV can differ, since a flatter band nearby can outweigh that state.", "The rest of the states lies in shells that aren't named, such as most elements' outer s, or in no orbital, as between the atoms. Most metals' empty p shells aren't projected on, so their neighbours' counts and shares take in part of that weight.", "The d shell of La is wide enough to take in part of the neighbours' states, so its weight in the filled states can be too high.", "The f shell of La is empty in the free atom, so its count is mixed in from other states, and its weight in the filled states depends much on the projection.", "r²SCAN puts the empty f levels of La too low, so their share of the lowest empty states can be too high.", "The remaining notes are on the crystal's structure and ground state.", "The gap of a halide in r²SCAN is typically 25 to 35% too narrow, by our tests."], "values": {"filled_shells": {"La 5d": {"electrons_per_atom": 1.3, "centre_eV": -3.6, "lower_mark_eV": -7.4, "upper_mark_eV": -0.2}, "La 4f": {"electrons_per_atom": 0.2, "centre_eV": -2.43, "lower_mark_eV": -6.7, "upper_mark_eV": -0.1}, "C 2p": {"electrons_per_atom": 3.0, "centre_eV": -0.5, "lower_mark_eV": -0.8, "upper_mark_eV": -0.1}, "F 2p": {"electrons_per_atom": 5.5, "centre_eV": -6.31, "lower_mark_eV": -7.1, "upper_mark_eV": -5.7}}, "shares_within_0.3_eV_of_the_valence_band_top_percent": {"C 2p": 52, "La 5d": 29, "La 4f": 10, "F 2p": 3, "the rest": 6}, "shares_within_0.3_eV_of_the_conduction_band_bottom_percent": {"La 5d": 45, "La 4f": 42, "F 2p": 4, "C 2p": 3, "the rest": 5}, "shares_of_the_highest_filled_state_percent": {"C 2p": 54, "La 5d": 24, "La 4f": 11, "F 2p": 4, "the rest": 6}, "shares_of_the_lowest_empty_state_percent": {"La 5d": 38, "La 4f": 35, "F 2p": 3, "C 2p": 3, "the rest": 22}}, "structure": {"cell": {"a": 11.84, "b": 8.364, "c": 13.842, "beta": 115.41}, "sites": [["La", "8f", 0.0735, 0.1123, 0.4269], ["La", "8f", 0.0742, 0.3593, 0.9186], ["La", "8f", 0.2325, 0.1246, 0.7334], ["C", "8f", 0.0411, 0.1339, 0.5867], ["F", "8f", 0.0455, 0.3908, 0.0902], ["F", "8f", 0.1299, 0.3847, 0.7617], ["F", "8f", 0.1348, 0.1366, 0.2553], ["F", "8f", 0.2045, 0.3795, 0.4203], ["F", "8f", 0.2205, 0.1326, 0.915]], "relaxed_in": "r²SCAN", "starting_structure": "a guess, made by putting other elements into another crystal's structure, and relaxing or resizing it with learned potentials"}, "ground_state": {"method": "r²SCAN", "program": "our DFT code", "energy_above_hull_meV_per_atom": 0, "magnetic_order": "none"}, "run_times": {"this_property": ["Our DFT code, r²SCAN single point with density of states (36 atoms, 4×4×4 k-mesh, 9×9×9 k-mesh for the density of states): 4.4 min on 16 vCPUs (AMD EPYC)."]}}